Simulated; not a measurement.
{"series": "Wet etching of Zr(OH)₃–OZr(OH)₃ by F⁻", "what_changes": "the number of explicit waters", "about": "These values are gathered from the members' own records, and the series may have further members that aren't given here. A pair of members is compared in the methods that have both. The methods disagree on it if two put it in opposite orders, each by more than any stated margin, and it's otherwise too close to tell if one is within that margin. Signs are counted likewise. A percentage is null where the mean size is within the margin. Agreement between methods doesn't show that they're right.", "quantities": [{"quantity": "the free-energy barrier at 25 °C, in kJ/mol, as the largest rise from the separate reactants, their complex or an intermediate", "methods_and_checks": ["Each cluster is a free molecule, whose name gives the bond that breaks after a dash, or as atoms 1 and 2 of its SMILES, and one step's rate isn't a film's etch rate. The functionals' values are def2-TZVPD single points by PySCF 2.15.1, in SMD water unless another continuum is named, on B3LYP-D4's structures, which a learned potential proposed, and with B3LYP-D4's vibrations. Any CCSD(T) is Psi4 1.11's DLPNO, with MP2's correction to the basis limit and ωB97M-V's solvation. The separate reactants are the cluster alone, and the etchant with its waters, each at 1 mol/L but for water, which is pure. Every method's barrier is along the path whose top is the lowest found by ωB97M-V, though it may start from a minimum beside that path, and every method's highest free energy is on that same path, which needn't be the lowest by the other methods. These calculations missed their check against measurements. ωB97M-V's barriers are 13 kJ/mol (17%) off on average for molecules in water, and order 49 of 53 clearly different pairs rightly, but its differences are about as far off as the measured ones are large. Against films' etch rates it's 27 kJ/mol (30%) off for Si, Ge and their compounds, and 44 (54%) too low for metals' oxides. It orders only 24 of 35 clear pairs of films rightly, and wrongly makes nitride faster than silica in dilute HF, and Ge slower than Si in H₂O₂.", "A metal starts with at most four neighbours here, fewer than it has in many solids, and so may react far more easily than its film. Its levels include its uptake of water, which is taken to be fast, so they aren't like for like with a nonmetal's. It can take up only the case's own few waters, which it shares with any second metal, so it may still have too few.", {"for": ["no further water molecules", "1 further water molecule"], "about": "The continuum alone hydrates a small ion too weakly, so with few waters the separate reactants lie too high, by tens of kJ/mol where there are none, and the levels above them are too low. The barrier can still be much higher, with so little water to carry a proton or hydrate the group that leaves."}], "members": [{"member": "no further water molecules", "note": "Binding first.", "ωB97M-V": 96.4, "PBE0-D3(BJ)": 85.8, "r²SCAN-D4": 86.8, "LC-ωPBE-D3(BJ)": 96.0, "ωB97M-V in C-PCM": 122.8}, {"member": "1 further water molecule", "note": "Binding first.", "ωB97M-V": 61.3, "PBE0-D3(BJ)": 58.5, "r²SCAN-D4": 58.1, "LC-ωPBE-D3(BJ)": 61.6, "ωB97M-V in C-PCM": 74.8}, {"member": "2 further water molecules", "note": "Binding first.", "ωB97M-V": 53.6, "PBE0-D3(BJ)": 46.0, "r²SCAN-D4": 49.1, "LC-ωPBE-D3(BJ)": 52.9, "ωB97M-V in C-PCM": 77.6}, {"member": "3 further water molecules", "note": "Binding first.", "ωB97M-V": 53.6, "PBE0-D3(BJ)": 45.1, "r²SCAN-D4": 46.4, "LC-ωPBE-D3(BJ)": 53.2, "ωB97M-V in C-PCM": 63.1}, {"member": "4 further water molecules", "note": "Binding first.", "ωB97M-V": 52.1, "PBE0-D3(BJ)": 51.1, "r²SCAN-D4": 44.7, "LC-ωPBE-D3(BJ)": 53.2, "ωB97M-V in C-PCM": 54.1}, {"member": "6 further water molecules", "note": "Binding first.", "ωB97M-V": 54.1, "PBE0-D3(BJ)": 46.8, "r²SCAN-D4": 48.0, "LC-ωPBE-D3(BJ)": 54.8, "ωB97M-V in C-PCM": 53.4}], "agreement": {"margin": 4.0, "all methods": {"on_each_member's_sign": {"agree": 6, "disagree": 0}, "on_each_pair's_order": {"agree": 8, "disagree": 2, "too_close_to_tell": 5}}, "PBE0-D3(BJ) against ωB97M-V": {"on_each_member's_sign": {"agree": 6, "disagree": 0}, "on_each_pair's_order": {"agree": 9, "disagree": 0, "too_close_to_tell": 6}, "mean_difference": -6.3, "mean_absolute_difference_as_percent_of_the_mean_size": 10.2, "mean_absolute_difference_in_changes_between_members_as_percent_of_their_mean_size": 26.7}, "r²SCAN-D4 against ωB97M-V": {"on_each_member's_sign": {"agree": 6, "disagree": 0}, "on_each_pair's_order": {"agree": 9, "disagree": 0, "too_close_to_tell": 6}, "mean_difference": -6.33, "mean_absolute_difference_as_percent_of_the_mean_size": 10.2, "mean_absolute_difference_in_changes_between_members_as_percent_of_their_mean_size": 17.1}, "LC-ωPBE-D3(BJ) against ωB97M-V": {"on_each_member's_sign": {"agree": 6, "disagree": 0}, "on_each_pair's_order": {"agree": 9, "disagree": 0, "too_close_to_tell": 6}, "mean_difference": 0.1, "mean_absolute_difference_as_percent_of_the_mean_size": 1.0, "mean_absolute_difference_in_changes_between_members_as_percent_of_their_mean_size": 5.3}, "ωB97M-V in C-PCM against ωB97M-V": {"on_each_member's_sign": {"agree": 6, "disagree": 0}, "on_each_pair's_order": {"agree": 8, "disagree": 0, "too_close_to_tell": 7}, "mean_difference": 12.4, "mean_absolute_difference_as_percent_of_the_mean_size": 20.5, "mean_absolute_difference_in_changes_between_members_as_percent_of_their_mean_size": 83.8}}}, {"quantity": "the path's highest free energy above the separate reactants at 25 °C, in kJ/mol", "methods_and_checks": ["Each cluster is a free molecule, whose name gives the bond that breaks after a dash, or as atoms 1 and 2 of its SMILES, and one step's rate isn't a film's etch rate. The functionals' values are def2-TZVPD single points by PySCF 2.15.1, in SMD water unless another continuum is named, on B3LYP-D4's structures, which a learned potential proposed, and with B3LYP-D4's vibrations. Any CCSD(T) is Psi4 1.11's DLPNO, with MP2's correction to the basis limit and ωB97M-V's solvation. The separate reactants are the cluster alone, and the etchant with its waters, each at 1 mol/L but for water, which is pure. Every method's barrier is along the path whose top is the lowest found by ωB97M-V, though it may start from a minimum beside that path, and every method's highest free energy is on that same path, which needn't be the lowest by the other methods. These calculations missed their check against measurements. ωB97M-V's barriers are 13 kJ/mol (17%) off on average for molecules in water, and order 49 of 53 clearly different pairs rightly, but its differences are about as far off as the measured ones are large. Against films' etch rates it's 27 kJ/mol (30%) off for Si, Ge and their compounds, and 44 (54%) too low for metals' oxides. It orders only 24 of 35 clear pairs of films rightly, and wrongly makes nitride faster than silica in dilute HF, and Ge slower than Si in H₂O₂.", "A metal starts with at most four neighbours here, fewer than it has in many solids, and so may react far more easily than its film. Its levels include its uptake of water, which is taken to be fast, so they aren't like for like with a nonmetal's. It can take up only the case's own few waters, which it shares with any second metal, so it may still have too few.", {"for": ["no further water molecules", "1 further water molecule"], "about": "The continuum alone hydrates a small ion too weakly, so with few waters the separate reactants lie too high, by tens of kJ/mol where there are none, and the levels above them are too low. The barrier can still be much higher, with so little water to carry a proton or hydrate the group that leaves."}], "members": [{"member": "no further water molecules", "ωB97M-V": -3.5, "PBE0-D3(BJ)": -7.8, "r²SCAN-D4": -20.3, "LC-ωPBE-D3(BJ)": 3.2, "ωB97M-V in C-PCM": -0.1}, {"member": "1 further water molecule", "ωB97M-V": -20.5, "PBE0-D3(BJ)": -13.7, "r²SCAN-D4": -27.2, "LC-ωPBE-D3(BJ)": -13.8, "ωB97M-V in C-PCM": -44.1}, {"member": "2 further water molecules", "ωB97M-V": -23.7, "PBE0-D3(BJ)": -9.8, "r²SCAN-D4": -26.8, "LC-ωPBE-D3(BJ)": -16.0, "ωB97M-V in C-PCM": -60.9}, {"member": "3 further water molecules", "ωB97M-V": -28.3, "PBE0-D3(BJ)": -1.4, "r²SCAN-D4": -27.2, "LC-ωPBE-D3(BJ)": -17.7, "ωB97M-V in C-PCM": -74.5}, {"member": "4 further water molecules", "ωB97M-V": -34.1, "PBE0-D3(BJ)": -0.5, "r²SCAN-D4": -31.5, "LC-ωPBE-D3(BJ)": -22.0, "ωB97M-V in C-PCM": -89.5}, {"member": "6 further water molecules", "ωB97M-V": -38.9, "PBE0-D3(BJ)": -9.5, "r²SCAN-D4": -37.9, "LC-ωPBE-D3(BJ)": -30.4, "ωB97M-V in C-PCM": -100.8}], "agreement": {"margin": 4.0, "all methods": {"on_each_member's_sign": {"agree": 3, "disagree": 0, "too_close_to_tell": 3}, "on_each_pair's_order": {"agree": 3, "disagree": 7, "too_close_to_tell": 5}}, "PBE0-D3(BJ) against ωB97M-V": {"on_each_member's_sign": {"agree": 3, "disagree": 0, "too_close_to_tell": 3}, "on_each_pair's_order": {"agree": 3, "disagree": 7, "too_close_to_tell": 5}, "mean_difference": 17.7, "mean_absolute_difference_as_percent_of_the_mean_size": 77.1, "mean_absolute_difference_in_changes_between_members_as_percent_of_their_mean_size": 121.5}, "r²SCAN-D4 against ωB97M-V": {"on_each_member's_sign": {"agree": 5, "disagree": 0, "too_close_to_tell": 1}, "on_each_pair's_order": {"agree": 12, "disagree": 0, "too_close_to_tell": 3}, "mean_difference": -3.65, "mean_absolute_difference_as_percent_of_the_mean_size": 21.0, "mean_absolute_difference_in_changes_between_members_as_percent_of_their_mean_size": 56.0}, "LC-ωPBE-D3(BJ) against ωB97M-V": {"on_each_member's_sign": {"agree": 5, "disagree": 0, "too_close_to_tell": 1}, "on_each_pair's_order": {"agree": 12, "disagree": 0, "too_close_to_tell": 3}, "mean_difference": 8.72, "mean_absolute_difference_as_percent_of_the_mean_size": 35.1, "mean_absolute_difference_in_changes_between_members_as_percent_of_their_mean_size": 17.8}, "ωB97M-V in C-PCM against ωB97M-V": {"on_each_member's_sign": {"agree": 5, "disagree": 0, "too_close_to_tell": 1}, "on_each_pair's_order": {"agree": 14, "disagree": 0, "too_close_to_tell": 1}, "mean_difference": -36.8, "mean_absolute_difference_as_percent_of_the_mean_size": 152.8, "mean_absolute_difference_in_changes_between_members_as_percent_of_their_mean_size": 193.8}}}]}